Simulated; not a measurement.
{"series": "Core-level shifts of the host's atoms around an interstitial guest next to an interstitial O in silicon", "what_changes": "the guest and the charge, and with them at times the shape or the kind of site", "about": "These values are gathered from the members' own records, and the series may have further members that aren't given here. A pair of members is compared in the methods that have both. The methods disagree on it if two put it in opposite orders, each by more than any stated margin, and it's otherwise too close to tell if one is within that margin. Signs are counted likewise. A percentage is null where the mean size is within the margin. Agreement between methods doesn't show that they're right.", "quantities": [{"quantity": "the Si 2p shift of the defect's own Si, or else of the one whose bonds it changes most, or if our count of bonds finds none, of the one within 5.5 Å that has the largest initial-state shift, against its own site in the perfect crystal (or, if it's on none, the mean of the sites), in eV", "methods_and_checks": ["Each is a ΔSCF shift in VASP, with a whole core hole, on r²SCAN's structure in a cell of 216 sites, and is positive for a higher binding energy. A small v is a vacancy. This method missed its lab check: r²SCAN's shifts of hosts' atoms were a mean 56% off those measured for the same bonds at surfaces, at interfaces and in films, mostly too large at charged defects and too small at neutral ones, and its shifts of guests were 89% off. That of Si–H in silicon had the wrong sign, and no metal's line was checked. In our tests on a few gas molecules, the frozen core of this PAW file for Si made Si 2p shifts about 10% larger than all-electron ΔSCF's in PySCF with bonds to F or Cl, and about 20% with bonds to O. With one k-point, atoms that should be alike beside a deep defect in silicon can differ in their places and shifts, and the most shifted of them is the one given. "], "members": [{"member": "C_i–O_i(0)", "note": "The Si is on or near a site of its own, 1.8 Å from the nearest part of the defect, and has 1 C at 1.76 Å, 1 O at 1.86 Å and 3 Si at 2.31 to 2.54 Å.", "r²SCAN": 0.9, "HSE06": 0.88, "PBEsol": 0.79}, {"member": "F_i–O_i(+1)", "note": "The Si is on or near a site of its own, 1.6 Å from the nearest part of the defect, and has 1 O at 1.61 Å, 1 F at 1.72 Å and 2 Si at 2.30 Å.", "r²SCAN": 2.28, "HSE06": 2.31, "PBEsol": 2.03}, {"member": "F_i–O_i(-1)", "note": "The Si is on or near a site of its own, 1.7 Å from the nearest part of the defect, and has 1 O at 1.65 Å, 1 F at 1.84 Å and 3 Si at 2.34 to 2.42 Å. Another Si's initial-state shift in r²SCAN is the other way, -0.77 eV against this one's +0.10.", "HSE06": 0.4}, {"member": "Li_i–O_i(+1)", "note": "The Si is on or near a site of its own, 1.7 Å from the nearest part of the defect, and has 1 O at 1.65 Å, 3 Si at 2.32 to 2.36 Å and 1 Li at 2.55 Å.", "r²SCAN": 1.12, "HSE06": 1.11}, {"member": "N_i–O_i(+1)", "note": "The Si is on or near a site of its own, 1.7 Å from the nearest part of the defect, and has 1 N at 1.72 Å, 1 O at 1.83 Å and 3 Si at 2.31 to 2.57 Å.", "r²SCAN": 1.97, "HSE06": 2.0, "PBEsol": 1.75}, {"member": "N_i–O_i(-1)", "note": "The Si is on or near a site of its own, 1.6 Å from the nearest part of the defect, and has 1 O at 1.64 Å, 1 N at 1.72 Å and 2 Si at 2.33 Å. Another Si's initial-state shift in r²SCAN is the other way, -0.57 eV against this one's +0.41.", "r²SCAN": 0.95, "HSE06": 0.9, "PBEsol": 0.81}, {"member": "O_i–O_i(0)", "note": "The Si is on or near a site of its own, 1.6 Å from the nearest part of the defect, and has 2 O at 1.62 Å and 2 Si at 2.30 Å.", "r²SCAN": 1.1, "HSE06": 1.05, "PBEsol": 0.94}]}]}